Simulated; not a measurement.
{"formula": "Ti3Mn5B2", "space_group": "P4/mbm", "property": "plasma frequency and Fermi velocity", "method": {"name": "r²SCAN", "program": "The DFT code and BoltzTraP2 26.3.1", "known_error": "In our tests on 28 metals, its plasma frequencies missed the measured ones by 13% in the median and were mostly too high, most of all in the magnets Fe and FeSn, at 1.7 and 2.6 times the measured."}, "notes": ["BoltzTraP2 interpolated the bands from 240 irreducible k-points. The sums over the Fermi surface are at 300 K, without spin–orbit coupling. The plasma frequency is Drude's, unscreened. All electrons are taken to have one mean free path λ, which isn't calculated. Correlations that make electrons heavier are left out.", "These are the figures of the magnetic order that is given, and can change much with that order.", "The remaining notes are on the crystal's structure and ground state.", "r²SCAN can give a metal moments that are too large, or that the real one lacks, and can choose the wrong order."], "structure": {"cell": {"a": 8.762, "c": 3.094}, "sites": [["Ti", "2a", 0, 0, 0], ["Ti", "4g", 0.1718, 0.6718, 0], ["Mn", "2c", 0, 0.5, 0.5], ["Mn", "8j", 0.0701, 0.2195, 0.5], ["B", "4g", 0.3793, 0.8793, 0]], "relaxed_in": "r²SCAN", "starting_structure": "a guess, made by putting other elements into another crystal's structure, and relaxing or resizing it with learned potentials"}, "values": {"plasma_frequency_eV": 2.84, "rms_fermi_velocity_1e5_m_per_s": 2.94, "resistivity_times_mean_free_path_1e-16_ohm_m2": 21.2, "lowest_plasma_frequency_eV": 1.53, "highest_plasma_frequency_eV": 4.42, "resistivity_times_mean_free_path_along_best_axis_1e-16_ohm_m2": 10.1, "resistivity_times_mean_free_path_along_worst_axis_1e-16_ohm_m2": 47.0, "spin_polarisation_of_current_percent": 49}, "ground_state": {"method": "r²SCAN", "program": "dft", "energy_above_hull_meV_per_atom": 77, "magnetic_order": "ferrimagnetic"}, "notes_on_the_results": {"notes": ["The plasma frequency is 1.53 eV in the ab plane and 4.42 along c, with a root mean square of 2.84.", "The resistivity times λ is 47.0 × 10⁻¹⁶ Ω m² in the ab plane and 10.1 along c, with a harmonic mean of 21.2.", "The mean plasma frequency is 2.45 eV for the majority spin and 1.43 eV for the minority spin, which add in squares. In these sums the two spins have 0.13 and 0.29 states per eV and atom, with root-mean-square velocities of 4.56 and 1.78 × 10⁵ m/s. With one relaxation time, the current's spin polarisation is 49%, in favour of the majority spin."]}, "run_times": {"this_property": ["r²SCAN single point with band energies, 5 runs (20 atoms, 352 k-points, spin-polarised): from 13 s (bands at 50 k-points) to 1.7 min (bands at 240 k-points) on 16 vCPUs, summing to 4.8 min.", "BoltzTraP2, band interpolation and Boltzmann transport, 3 runs (20 atoms): from 11 s (27 bands, 50 irreducible k-points) to 11 s (28 bands, 240 irreducible k-points) on 4 vCPUs (AMD EPYC), summing to 33 s.", "Together these used 79 vCPU-minutes."]}}